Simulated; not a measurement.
{"material": "P-3m1 Ge₂Sb₂Te₅(0001) on P-3m1 MgAl₂C₂(0001)", "family": "junctions of semiconductors and insulators", "design": {"substrate": "MgAl2C2", "film": "Ge2Sb2Te5", "fit": 1}, "method": "One abrupt interface between two stoichiometric slabs in vacuum, at 0 K, with the film strained to the substrate. Indices are on the axes of each space group's standard setting. Each crystal was relaxed beforehand in r²SCAN+rVV10 in VASP. The learned potential PET-MAD ranked its faces and endings, and with D3 chose the arrangement, and but for magnetic metals and some other magnets set the film's thinning and inner displacements and each slab's far face, which DFT holds as they are. r²SCAN+rVV10 in our DFT code (PAW, 480 eV, dipole correction) relaxed up to 6 Å on each side of the interface, and the same atoms of each slab alone, for up to three pairs of endings. The values are those of the pair with the highest work of separation less the cost of its two cuts, which is the potential's less what the bare slabs gain in DFT. Band edges are those of the unstrained bulk crystals in HSE06, plus any spin–orbit shift from r²SCAN in VASP, lined up by the atoms' potentials in each slab's middle, and followed to the interface along any field there.", "check_against_measurements": {"summary": "The valence offsets were compared with published measurements on 103 pairs, whatever face was measured, and the conduction offsets on 40, many of them derived from measured gaps. They were 0.91 and 0.93 eV off (root mean square). Half of the valence offsets were within 0.38 eV, but 19 missed by over 1 eV, and the worst by 3.9 eV. Sorted afterwards, those with a face that is said to be made neutral by a partly filled plane, or with a warning of a field, did no better than predicting no change, and those with a gap of over 6 eV were about 1.2 eV off. The work and the dipole are unchecked. About a fifth of the library was added after this comparison: most of its magnets, ordered alloys and semimetals, every crystal of over 24 atoms, and those with Pr, Nd or a noble gas.", "properties": {"valence offset": {"bar": "missed, with a mean error in a change of 0.92 eV, against a bar of 0.35 and 1.76 for predicting no change", "least_change_taken_as_resolved": "0.95 eV"}, "conduction offset": {"bar": "missed, with a mean error in a change of 0.70 eV, against a bar of 0.35 and 1.42 for predicting no change", "least_change_taken_as_resolved": "0.95 eV"}}}, "warnings": ["Spin–orbit coupling may close or invert Ge₂Sb₂Te₅'s gap, which these edges don't allow for, so they may be out by a few tenths of an eV.", "Ge₂Sb₂Te₅ is a small ordered cell, which stands for a crystal whose mixed atoms are usually disordered. Its gap and band edges may differ from a random one's by a few tenths of an eV.", "Nothing tests how far the two crystals would react in time, or whether this interface could be grown. Other faces, endings or oxygen contents can give very different values."], "caution": "Some of these results are doubtful; see the notes after them.", "substrate": {"formula": "MgAl2C2", "space_group": "P-3m1", "lattice_lengths_A": [3.366, 3.366, 5.76], "face": "(0001)", "cells_in_the_ending": 1, "outer_planes_before_relaxing": "Al, C at 0.5 Å, Mg at 2.0 Å", "on_the_relaxed_bare_face": "each element's outermost atom lies at a depth of 0.0 Å for Al, 0.4 Å for C and 2.0 Å for Mg", "hse06_gap_eV": 2.53, "r2scan_rvv10_gap_without_spin_orbit_coupling_eV": 2.13, "spin_orbit_coupling_included": false, "bare_ionisation_energy_eV": 4.26, "bare_electron_affinity_eV": 1.74}, "film": {"formula": "Ge2Sb2Te5", "space_group": "P-3m1", "lattice_lengths_A": [4.243, 4.243, 17.33], "face": "(0001)", "cells_in_the_ending": 1, "outer_planes_before_relaxing": "Te, Sb at 1.7 Å", "on_the_relaxed_bare_face": "each element's outermost atom lies at a depth of 0.0 Å for Te, 1.6 Å for Sb and 5.2 Å for Ge", "note": "The lattice lengths are the unstrained crystal's, and the bare levels the strained film's.", "hse06_gap_eV": 0.33, "r2scan_rvv10_gap_without_spin_orbit_coupling_eV": 0.37, "spin_orbit_coupling_included": true, "bare_ionisation_energy_eV": 4.99, "bare_electron_affinity_eV": 4.66}, "fit": "4 cells of Ge₂Sb₂Te₅(0001) on 7 of MgAl₂C₂(0001), with [11-20] along [5-4-10], in 68.7 Å² and 212 atoms; the film is strained by +4.9% and +4.9% in the plane and −4.9% along its normal", "values": {"valence_offset_eV": 0.16, "conduction_offset_eV": -2.04, "work_of_separation_J_per_m2": 0.47, "shortest_distance_across_A": 2.93, "interface_dipole_eV": 0.89, "alignment": "straddling (type I), with the lower conduction edge in Ge₂Sb₂Te₅ and the higher valence edge in Ge₂Sb₂Te₅"}, "standard_errors": {"valence_offset_eV": 0.2, "conduction_offset_eV": 0.2, "interface_dipole_eV": 0.2}, "definitions": {"valence_offset_eV": "The film's valence edge less the substrate's.", "conduction_offset_eV": "The film's conduction edge less the substrate's.", "work_of_separation_J_per_m2": "The energy to part the interface into two relaxed slabs, with the film still strained.", "shortest_distance_across_A": "The shortest distance between an atom of the substrate and one of the film.", "interface_dipole_eV": "How far joining raises the film's levels against the substrate's, from where a common vacuum level puts them.", "standard_errors": "Rough allowances for tied endings, a field in a slab, charge in r²SCAN's bands or a semimetal's gap on the k-mesh. They aren't statistical, and leave out the method's own error."}, "search": ["the learned potential PET-MAD, with D3's dispersion, relaxed 32 placings, and has a work of separation of 0.64 J/m² for this one", "MgAl₂C₂ ends, before relaxing and in one cell of its face, in Al, C at 0.5 Å, Mg at 2.0 Å", "Ge₂Sb₂Te₅ ends, before relaxing and in one cell of its face, in Te, Sb at 1.7 Å"], "other_endings": [], "bonding": "shortest distance across 2.93 Å (Te–Al, the film's atom first); contacts within 1.17 times their covalent radii and 0.7 Å of both atoms' shortest: Te–Al 2.9 per nm² at 2.93–2.96 Å", "structure": {"cell_A": [[-1.683, 8.746, 0.0], [-6.732, -5.83, 0.0], [0.0, 0.0, 69.12]], "symbols": "Al C Mg C Al Al C Mg C Al Al C Mg C Al Al C Mg C Al Al C Mg C Al Al C Mg C Al Al C Mg C Al Al C Mg C Al Al C Mg C Al Al C Mg C Al Al C Mg C Al Al C Mg C Al Al C Mg C Al Al C Mg C Al Al C Mg C Al Al C Mg C Al Al C Mg C Al Al C Mg C Al Al C Mg C Al Al C Mg C Al Al C Mg C Al Al C Mg C Al Al C Mg C Al Al C Mg C Al Al C Mg C Al Al C Mg C Al Al C Mg C Al Al C Mg C Al Te Sb Te Ge Te Ge Te Sb Te Te Sb Te Ge Te Ge Te Sb Te Te Sb Te Ge Te Ge Te Sb Te Te Sb Te Ge Te Ge Te Sb Te Te Sb Te Ge Te Ge Te Sb Te Te Sb Te Ge Te Ge Te Sb Te Te Sb Te Ge Te Ge Te Sb Te Te Sb Te Ge Te Ge Te Sb Te", "substrate_atoms": 140, "positions_from_the_learned_potential_A": [[-3.37, -1.94, 7.39], [-5.05, -0.97, 7.82], [-5.05, -2.91, 9.41], [-3.37, -1.94, 10.97], [-5.05, -0.97, 11.43], [-3.37, -1.94, 13.16], [-5.05, -0.97, 13.62], [-5.05, -2.92, 15.18], [-3.37, -1.94, 16.73], [-5.05, -0.97, 17.2], [-3.37, -1.94, 18.92], [-5.05, -0.97, 19.38], [-5.05, -2.92, 20.94], [-3.37, -1.94, 22.49], [-5.05, -0.97, 22.96], [-3.36, -1.95, 24.7], [-5.04, -0.98, 25.13], [-5.03, -2.89, 26.75], [-3.36, -1.94, 28.29], [-5.03, -0.95, 28.79], [-5.05, 0.98, 7.39], [-6.73, 1.95, 7.82], [-6.73, 0.0, 9.41], [-5.05, 0.97, 10.97], [-6.73, 1.94, 11.43], [-5.05, 0.97, 13.16], [-6.73, 1.94, 13.62], [-6.73, 0.0, 15.18], [-5.05, 0.97, 16.73], [-6.73, 1.94, 17.2], [-5.05, 0.97, 18.92], [-6.73, 1.94, 19.38], [-6.73, 0.0, 20.94], [-5.05, 0.97, 22.49], [-6.73, 1.94, 22.96], [-5.05, 0.97, 24.71], [-6.74, 1.94, 25.12], [-6.74, -0.03, 26.75], [-5.04, 0.99, 28.17], [-6.73, 1.93, 28.68], [-1.68, 0.98, 7.39], [-3.37, 1.95, 7.82], [-3.37, 0.0, 9.41], [-1.68, 0.97, 10.97], [-3.37, 1.94, 11.43], [-1.68, 0.97, 13.16], [-3.37, 1.94, 13.62], [-3.37, 0.0, 15.18], [-1.68, 0.97, 16.73], [-3.37, 1.94, 17.2], [-1.68, 0.97, 18.92], [-3.37, 1.94, 19.38], [-3.37, 0.0, 20.94], [-1.68, 0.97, 22.49], [-3.37, 1.94, 22.96], [-1.69, 0.97, 24.7], [-3.36, 1.95, 25.12], [-3.36, -0.03, 26.75], [-1.68, 0.97, 28.25], [-3.37, 1.96, 28.68], [-3.37, 3.89, 7.39], [-5.05, 4.86, 7.82], [-5.05, 2.92, 9.41], [-3.37, 3.89, 10.97], [-5.05, 4.86, 11.43], [-3.37, 3.89, 13.16], [-5.05, 4.86, 13.62], [-5.05, 2.92, 15.18], [-3.37, 3.89, 16.73], [-5.05, 4.86, 17.2], [-3.37, 3.89, 18.92], [-5.05, 4.86, 19.38], [-5.05, 2.92, 20.94], [-3.37, 3.89, 22.49], [-5.05, 4.86, 22.96], [-3.37, 3.89, 24.7], [-5.05, 4.86, 25.13], [-5.05, 2.94, 26.72], [-3.38, 3.9, 28.25], [-5.08, 4.85, 28.81], [-6.73, 3.89, 7.39], [-6.73, -3.88, 7.82], [-6.73, -5.83, 9.41], [-6.73, 3.89, 10.97], [-6.73, -3.89, 11.43], [-6.73, 3.89, 13.16], [-6.73, -3.89, 13.62], [0.0, 0.0, 15.18], [-6.73, 3.89, 16.73], [-6.73, -3.89, 17.2], [-6.73, 3.89, 18.92], [-6.73, -3.89, 19.38], [0.0, 0.0, 20.94], [-6.73, 3.89, 22.49], [-6.73, -3.89, 22.96], [-6.74, 3.89, 24.71], [-6.74, -3.89, 25.12], [-0.02, -0.01, 26.73], [-6.76, 3.87, 28.21], [-6.74, -3.89, 28.7], [-6.73, -1.94, 7.39], [-1.68, 4.86, 7.82], [-1.68, 2.92, 9.41], [-6.73, -1.94, 10.97], [-1.68, 4.86, 11.43], [-6.73, -1.94, 13.16], [-1.68, 4.86, 13.62], [-1.68, 2.92, 15.18], [-6.73, -1.94, 16.73], [-1.68, 4.86, 17.2], [-6.73, -1.94, 18.92], [-1.68, 4.86, 19.38], [-1.68, 2.92, 20.94], [-6.73, -1.94, 22.49], [-1.68, 4.86, 22.96], [-6.72, -1.95, 24.7], [-1.68, 4.85, 25.13], [-1.68, 2.95, 26.72], [-6.71, -1.94, 28.25], [-1.67, 4.83, 28.82], [-1.68, 6.81, 7.39], [-1.68, -0.97, 7.82], [-3.37, 5.83, 9.41], [-1.68, 6.8, 10.97], [-1.68, -0.97, 11.43], [-1.68, 6.8, 13.16], [-1.68, -0.97, 13.62], [-3.37, 5.83, 15.18], [-1.68, 6.8, 16.73], [-1.68, -0.97, 17.2], [-1.68, 6.8, 18.92], [-1.68, -0.97, 19.38], [-3.37, 5.83, 20.94], [-1.68, 6.8, 22.49], [-1.68, -0.97, 22.96], [-1.68, 6.8, 24.71], [-1.68, -0.97, 25.14], [-3.36, 5.82, 26.8], [-1.67, 6.77, 28.28], [-1.66, -0.97, 28.82], [-3.66, -1.53, 61.73], [-3.0, 0.9, 60.11], [-5.33, 0.42, 58.18], [-3.94, -1.5, 56.54], [-2.81, 0.91, 54.86], [-5.62, 0.45, 53.19], [-3.68, -1.52, 51.57], [-3.01, 0.94, 49.65], [-5.4, 0.43, 48.05], [-3.71, -1.52, 45.19], [-3.02, 0.91, 43.58], [-5.36, 0.42, 41.65], [-3.94, -1.5, 40.05], [-2.81, 0.91, 38.38], [-5.62, 0.45, 36.71], [-3.65, -1.45, 35.03], [-3.02, 0.77, 33.15], [-5.36, 0.2, 31.44], [-1.14, 5.76, 61.73], [-7.21, 2.36, 60.11], [-2.81, 7.71, 58.18], [-1.42, 5.79, 56.54], [-7.02, 2.37, 54.86], [-1.41, -1.01, 53.19], [-1.15, 5.77, 51.57], [-7.22, 2.4, 49.65], [-1.19, -1.03, 48.05], [-1.19, 5.76, 45.19], [-7.23, 2.37, 43.58], [-2.84, 7.71, 41.65], [-1.42, 5.79, 40.05], [-7.02, 2.37, 38.38], [-1.41, -1.01, 36.71], [-7.83, -0.04, 35.02], [-7.15, 2.47, 33.19], [-1.25, -1.04, 31.59], [-0.3, 1.39, 61.73], [-6.37, -2.01, 60.11], [-1.97, 3.34, 58.18], [-0.58, 1.41, 56.54], [-6.18, -2.01, 54.86], [-2.25, 3.37, 53.19], [-0.31, 1.4, 51.57], [-6.38, -1.97, 49.65], [-2.03, 3.35, 48.05], [-0.35, 1.39, 45.19], [-6.39, -2.01, 43.58], [-2.0, 3.34, 41.65], [-0.58, 1.41, 40.05], [-6.18, -2.01, 38.38], [-2.25, 3.37, 36.71], [-0.29, 1.3, 35.0], [-6.39, -1.9, 33.18], [-1.94, 3.57, 31.43], [-4.51, 2.85, 61.73], [-3.84, 5.28, 60.11], [-6.17, 4.79, 58.18], [-4.78, 2.87, 56.54], [-3.65, 5.28, 54.86], [-4.78, -3.92, 53.19], [-4.52, 2.85, 51.57], [-3.85, 5.32, 49.65], [-4.55, -3.94, 48.05], [-4.56, 2.85, 45.19], [-3.87, 5.28, 43.58], [-6.2, 4.8, 41.65], [-4.78, 2.87, 40.05], [-3.65, 5.28, 38.38], [-4.78, -3.92, 36.71], [-4.57, 2.86, 35.03], [-3.78, 5.24, 33.2], [-6.06, 4.81, 31.5]], "relaxed_positions_A": [[-3.37, -1.94, 7.39], [-5.05, -0.97, 7.82], [-5.05, -2.91, 9.41], [-3.37, -1.94, 10.97], [-5.05, -0.97, 11.43], [-3.37, -1.94, 13.16], [-5.05, -0.97, 13.62], [-5.05, -2.92, 15.18], [-3.37, -1.94, 16.73], [-5.05, -0.97, 17.2], [-3.37, -1.94, 18.92], [-5.05, -0.97, 19.38], [-5.05, -2.92, 20.94], [-3.37, -1.94, 22.49], [-5.05, -0.97, 22.96], [-3.36, -1.95, 24.69], [-5.05, -0.97, 25.14], [-5.04, -2.91, 26.73], [-3.36, -1.94, 28.3], [-5.05, -0.96, 28.76], [-5.05, 0.98, 7.39], [-6.73, 1.95, 7.82], [-6.73, 0.0, 9.41], [-5.05, 0.97, 10.97], [-6.73, 1.94, 11.43], [-5.05, 0.97, 13.16], [-6.73, 1.94, 13.62], [-6.73, 0.0, 15.18], [-5.05, 0.97, 16.73], [-6.73, 1.94, 17.2], [-5.05, 0.97, 18.92], [-6.73, 1.94, 19.38], [-6.73, 0.0, 20.94], [-5.05, 0.97, 22.49], [-6.73, 1.94, 22.96], [-5.05, 0.97, 24.7], [-6.74, 1.94, 25.13], [-6.74, -0.02, 26.73], [-5.05, 0.99, 28.21], [-6.74, 1.95, 28.67], [-1.68, 0.98, 7.39], [-3.37, 1.95, 7.82], [-3.37, 0.0, 9.41], [-1.68, 0.97, 10.97], [-3.37, 1.94, 11.43], [-1.68, 0.97, 13.16], [-3.37, 1.94, 13.62], [-3.37, 0.0, 15.18], [-1.68, 0.97, 16.73], [-3.37, 1.94, 17.2], [-1.68, 0.97, 18.92], [-3.37, 1.94, 19.38], [-3.37, 0.0, 20.94], [-1.68, 0.97, 22.49], [-3.37, 1.94, 22.96], [-1.69, 0.97, 24.69], [-3.37, 1.95, 25.13], [-3.36, -0.02, 26.73], [-1.69, 0.97, 28.25], [-3.37, 1.95, 28.69], [-3.37, 3.89, 7.39], [-5.05, 4.86, 7.82], [-5.05, 2.92, 9.41], [-3.37, 3.89, 10.97], [-5.05, 4.86, 11.43], [-3.37, 3.89, 13.16], [-5.05, 4.86, 13.62], [-5.05, 2.92, 15.18], [-3.37, 3.89, 16.73], [-5.05, 4.86, 17.2], [-3.37, 3.89, 18.92], [-5.05, 4.86, 19.38], [-5.05, 2.92, 20.94], [-3.37, 3.89, 22.49], [-5.05, 4.86, 22.96], [-3.37, 3.89, 24.69], [-5.05, 4.86, 25.14], [-5.06, 2.94, 26.71], [-3.38, 3.89, 28.26], [-5.08, 4.85, 28.78], [-6.73, 3.89, 7.39], [-6.73, -3.88, 7.82], [-6.73, -5.83, 9.41], [-6.73, 3.89, 10.97], [-6.73, -3.89, 11.43], [-6.73, 3.89, 13.16], [-6.73, -3.89, 13.62], [0.0, 0.0, 15.18], [-6.73, 3.89, 16.73], [-6.73, -3.89, 17.2], [-6.73, 3.89, 18.92], [-6.73, -3.89, 19.38], [0.0, 0.0, 20.94], [-6.73, 3.89, 22.49], [-6.73, -3.89, 22.96], [-6.74, 3.89, 24.69], [-6.74, -3.89, 25.13], [-0.02, -0.0, 26.71], [-6.76, 3.88, 28.22], [-6.75, -3.89, 28.69], [-6.73, -1.94, 7.39], [-1.68, 4.86, 7.82], [-1.68, 2.92, 9.41], [-6.73, -1.94, 10.97], [-1.68, 4.86, 11.43], [-6.73, -1.94, 13.16], [-1.68, 4.86, 13.62], [-1.68, 2.92, 15.18], [-6.73, -1.94, 16.73], [-1.68, 4.86, 17.2], [-6.73, -1.94, 18.92], [-1.68, 4.86, 19.38], [-1.68, 2.92, 20.94], [-6.73, -1.94, 22.49], [-1.68, 4.86, 22.96], [-6.73, -1.95, 24.69], [-1.68, 4.85, 25.14], [-1.68, 2.93, 26.71], [-6.72, -1.94, 28.26], [-1.68, 4.84, 28.78], [-1.68, 6.81, 7.39], [-1.68, -0.97, 7.82], [-3.37, 5.83, 9.41], [-1.68, 6.8, 10.97], [-1.68, -0.97, 11.43], [-1.68, 6.8, 13.16], [-1.68, -0.97, 13.62], [-3.37, 5.83, 15.18], [-1.68, 6.8, 16.73], [-1.68, -0.97, 17.2], [-1.68, 6.8, 18.92], [-1.68, -0.97, 19.38], [-3.37, 5.83, 20.94], [-1.68, 6.8, 22.49], [-1.68, -0.97, 22.96], [-1.68, 6.8, 24.7], [-1.68, -0.97, 25.14], [-3.37, 5.83, 26.76], [-1.68, 6.78, 28.27], [-1.67, -0.97, 28.77], [-3.64, -1.54, 61.82], [-2.98, 0.89, 60.2], [-5.31, 0.4, 58.27], [-3.92, -1.52, 56.63], [-2.79, 0.89, 54.95], [-5.6, 0.43, 53.28], [-3.66, -1.54, 51.66], [-2.99, 0.93, 49.73], [-5.38, 0.41, 48.13], [-3.69, -1.54, 45.28], [-3.0, 0.89, 43.67], [-5.34, 0.41, 41.74], [-3.92, -1.52, 40.14], [-2.79, 0.89, 38.47], [-5.6, 0.43, 36.8], [-3.63, -1.48, 35.17], [-3.0, 0.77, 33.28], [-5.31, 0.27, 31.52], [-1.12, 5.75, 61.82], [-7.19, 2.34, 60.2], [-2.79, 7.69, 58.27], [-1.4, 5.77, 56.63], [-7.0, 2.35, 54.95], [-1.39, -1.02, 53.28], [-1.13, 5.75, 51.66], [-7.2, 2.38, 49.73], [-1.17, -1.04, 48.13], [-1.17, 5.75, 45.28], [-7.21, 2.35, 43.67], [-2.82, 7.69, 41.74], [-1.4, 5.77, 40.14], [-7.0, 2.35, 38.47], [-1.39, -1.02, 36.8], [-7.82, -0.05, 35.15], [-7.19, 2.43, 33.28], [-1.21, -1.01, 31.67], [-0.28, 1.37, 61.82], [-6.35, -2.03, 60.2], [-1.95, 3.32, 58.27], [-0.55, 1.4, 56.63], [-6.16, -2.02, 54.95], [-2.23, 3.35, 53.28], [-0.29, 1.38, 51.66], [-6.35, -1.99, 49.73], [-2.01, 3.33, 48.13], [-0.33, 1.37, 45.28], [-6.37, -2.02, 43.67], [-1.97, 3.32, 41.74], [-0.55, 1.4, 40.14], [-6.16, -2.02, 38.47], [-2.23, 3.35, 36.8], [-0.27, 1.3, 35.15], [-6.36, -1.9, 33.23], [-1.94, 3.53, 31.51], [-4.49, 2.83, 61.82], [-3.82, 5.26, 60.2], [-6.15, 4.78, 58.27], [-4.76, 2.85, 56.63], [-3.63, 5.26, 54.95], [-4.76, -3.94, 53.28], [-4.5, 2.84, 51.66], [-3.83, 5.3, 49.73], [-4.53, -3.96, 48.13], [-4.54, 2.83, 45.28], [-3.84, 5.26, 43.67], [-6.18, 4.78, 41.74], [-4.76, 2.85, 40.14], [-3.63, 5.26, 38.47], [-4.76, -3.94, 36.8], [-4.51, 2.86, 35.17], [-3.77, 5.2, 33.25], [-6.07, 4.79, 31.56]], "largest_force_eV_per_A": 0.023}, "notes_on_the_results": {"warnings": ["In r²SCAN's narrower gaps the two crystals' bands overlap, so charge that passes between them may make the offsets too small."]}, "run_times": ["structure search with the learned potential PET-MAD and D3 (212 atoms): 431 s on 16 vCPUs (AMD EPYC).", "r²SCAN+rVV10 potentials and edges of a bulk crystal in our DFT code, 2 runs (5 to 9 atoms): 4 to 9 s each on 16 vCPUs (AMD EPYC).", "HSE06 band edges of a bulk crystal in our DFT code, 2 runs (5 to 9 atoms): 6 to 17 s each on 16 vCPUs (AMD EPYC).", "r²SCAN+rVV10 relaxation of a slab in our DFT code, 3 runs (72 to 212 atoms): 69 to 709 s each on 16 vCPUs (AMD EPYC, Intel Xeon).", "r²SCAN+rVV10 single point of a slab in our DFT code, 3 runs (72 to 212 atoms): 97 to 582 s each on 16 vCPUs (AMD EPYC, Intel Xeon)."]}